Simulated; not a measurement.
{"formula": "Ca3Al2TiO8", "space_group": "P2_1", "property": "surface energy and band edges", "of": {"face": "(1 0 -1)", "termination": "2 O (out of 3 O), with CaO at 0.78 Å, Ti at 1.32 Å, O (out of 3 O) at 1.88 Å and Ca at 2.26 Å beneath it as cut"}, "method": {"name": "r²SCAN on a slab", "program": "dft"}, "notes": ["The cut isn't flat, but goes round some atoms.", "The cut breaks 18.6 Ca–O (2.34 to 2.93 Å) and 9.3 Al–O (1.74 to 1.89 Å) bonds per nm², for the two new faces together.", "The slab is bare and stoichiometric. A learned potential (PET-OMat) chose its cut and starting positions, from which r²SCAN relaxed it, with its middle held.", "The remaining notes are on the crystal's structure and ground state.", "In a wide-gap oxide of Ti, V, Nb, Ta, Mo or W, the gap in r²SCAN is typically 0 to 15% below the measured edge of absorption, by our tests."], "caution": "Some of these results are doubtful; see the notes after them.", "values": {"surface_energy_J_per_m2": null, "ionisation_energy_eV": null, "electron_affinity_eV": null}, "structure": {"cell": {"a": 5.45, "b": 5.316, "c": 10.895, "beta": 90.22}, "sites": [["Ca", "2a", 0.2199, 0, 0.1863], ["Ca", "2a", 0.2231, 0.9976, 0.8121], ["Ca", "2a", 0.2353, 0.9877, 0.5005], ["Al", "2a", 0.2563, 0.4907, 0.6747], ["Al", "2a", 0.3246, 0.5387, 0.9977], ["Ti", "2a", 0.2635, 0.4908, 0.3354], ["O", "2a", 0.0044, 0.7366, 0.6545], ["O", "2a", 0.0055, 0.2424, 0.6549], ["O", "2a", 0.1797, 0.4706, 0.136], ["O", "2a", 0.1909, 0.4778, 0.8548], ["O", "2a", 0.3163, 0.4895, 0.5028], ["O", "2a", 0.3925, 0.8693, 0.0002], ["O", "2a", 0.495, 0.7407, 0.6966], ["O", "2a", 0.4967, 0.7466, 0.3029]], "relaxed_in": "r²SCAN", "starting_structure": "a guess, made by putting other elements into another crystal's structure, and relaxing or resizing it with learned potentials", "slab": {"atoms": 140, "thickness_A": 24.4, "surface_cell": {"a": 5.32, "b": 12.16, "gamma": 90.0}}}, "ground_state": {"method": "r²SCAN", "program": "dft", "energy_above_hull_meV_per_atom": 0, "magnetic_order": "none"}, "notes_on_the_results": {"notes": ["More than 3.5 Å below the face, neighbouring atoms move 0.8 Å against each other as the slab relaxes, so it may no longer be a piece of this crystal. So its figures are unreliable, and none is given as a value."], "on_the_method": {"known_error": "None applies, since it gives no value."}}, "run_times": {"this_property": ["The learned potential PET-OMat, first guess at the structure, which DFT may not use (28 atoms): 11 s on 4 vCPUs (AMD EPYC).", "The learned potential PET-OMat, screening and relaxations of candidate slabs, 3 runs (at most 128 atoms): from 2.0 min (1 face) to 8.4 min (14 faces) on 16 vCPUs, summing to 14 min.", "r²SCAN single point, 11 runs (cell with vacuum): from 15 s (84 atoms, 3 k-points) to 2.2 min (140 atoms, 8 k-points) on 16 vCPUs, summing to 8.1 min.", "r²SCAN single point, 4 runs (28 atoms): from 30 s (9 k-points, cell with vacuum) to 45 s (48 k-points) on 4 vCPUs (Intel Xeon), summing to 2.5 min.", "r²SCAN relaxation in a fixed cell, 8 runs (cell with vacuum): from 19 s (28 atoms, 12 k-points, 6 steps) to 4.7 min (140 atoms, 8 k-points, 15 steps) on 16 vCPUs (Intel Xeon), summing to 13 min.", "r²SCAN single point with band energies, 4 runs (cell with vacuum): from 84 s (56 atoms, 16 k-points, bands at 38 k-points) to 4.9 min (140 atoms, 8 k-points, bands at 18 k-points) on 16 vCPUs (Intel Xeon), summing to 12 min.", "r²SCAN single point with band energies, 2 runs (28 atoms, bands at 1 k-point): 18 s (18 k-points) and 29 s (24 k-points) on 4 vCPUs (Intel Xeon).", "HSE06 single point with band energies (28 atoms, 18 k-points, bands at 2 k-points): 35 s on 16 vCPUs (Intel Xeon).", "HSE06 single point, 3 runs (cell with vacuum): from 42 s (28 atoms, 9 k-points) to 3.1 min (84 atoms, 3 k-points) on 16 vCPUs (Intel Xeon), summing to 6.6 min.", "Together these used 15 vCPU-hours.", "These runs were for 4 cuts of its faces together."]}}